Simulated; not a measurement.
{"material": "Cm AlGa₃N₄(010) [wurtzite (11-20)] on R-3m CdCN₂(01-12)", "family": "junctions of semiconductors and insulators", "design": {"substrate": "CdCN2", "film": "AlGa3N4", "fit": 1}, "method": "One abrupt interface between two stoichiometric slabs in vacuum, at 0 K, with the film strained to the substrate. Indices are on the axes of each space group's standard setting. Each crystal was relaxed beforehand in r²SCAN+rVV10 in VASP. The learned potential PET-MAD ranked its faces and endings, and with D3 chose the arrangement, and but for magnetic metals and some other magnets set the film's thinning and inner displacements and each slab's far face, which DFT holds as they are. r²SCAN+rVV10 in our DFT code (PAW, 480 eV, dipole correction) relaxed up to 6 Å on each side of the interface, and the same atoms of each slab alone, for up to three pairs of endings. The values are those of the pair with the highest work of separation less the cost of its two cuts, which is the potential's less what the bare slabs gain in DFT. Band edges are those of the unstrained bulk crystals in HSE06, plus any spin–orbit shift from r²SCAN in VASP, lined up by the atoms' potentials in each slab's middle, and followed to the interface along any field there.", "check_against_measurements": {"summary": "The valence offsets were compared with published measurements on 103 pairs, whatever face was measured, and the conduction offsets on 40, many of them derived from measured gaps. They were 0.91 and 0.93 eV off (root mean square). Half of the valence offsets were within 0.38 eV, but 19 missed by over 1 eV, and the worst by 3.9 eV. Sorted afterwards, those with a face that is said to be made neutral by a partly filled plane, or with a warning of a field, did no better than predicting no change, and those with a gap of over 6 eV were about 1.2 eV off. The work and the dipole are unchecked. About a fifth of the library was added after this comparison: most of its magnets, ordered alloys and semimetals, every crystal of over 24 atoms, and those with Pr, Nd or a noble gas.", "properties": {"valence offset": {"bar": "missed, with a mean error in a change of 0.92 eV, against a bar of 0.35 and 1.76 for predicting no change", "least_change_taken_as_resolved": "0.95 eV"}, "conduction offset": {"bar": "missed, with a mean error in a change of 0.70 eV, against a bar of 0.35 and 1.42 for predicting no change", "least_change_taken_as_resolved": "0.95 eV"}}}, "known_limit": "Our DFT code often warns that a k-mesh, which is shifted off Γ, lacks the crystal's symmetry. For 107 bulk crystals with that warning, the HSE06 gaps were within 0.1 eV of VASP's. Its effect on the slabs is untested.", "warnings": ["AlGa₃N₄ is a small ordered cell, which stands for a crystal whose mixed atoms are usually disordered. Its gap and band edges may differ from a random one's by a few tenths of an eV.", "Nothing tests how far the two crystals would react in time, or whether this interface could be grown. Other faces, endings or oxygen contents can give very different values."], "substrate": {"formula": "CdCN2", "space_group": "R-3m", "lattice_lengths_A": [3.533, 3.533, 14.586], "face": "(01-12)", "cells_in_the_ending": 1, "outer_planes_before_relaxing": "N, CdC at 0.5 Å, N at 1.0 Å, N at 2.8 Å", "on_the_relaxed_bare_face": "each element's outermost atom lies at a depth of 0.0 Å for N, 0.3 Å for C and 0.4 Å for Cd", "hse06_gap_eV": 3.6, "r2scan_rvv10_gap_without_spin_orbit_coupling_eV": 2.73, "spin_orbit_coupling_included": true, "bare_ionisation_energy_eV": 5.7, "bare_electron_affinity_eV": 2.11}, "film": {"formula": "AlGa3N4", "space_group": "Cm", "lattice_lengths_A": [11.642, 3.161, 5.475], "face": "(010)", "cells_in_the_ending": 1, "outer_planes_before_relaxing": "AlGa₃N₄, AlGa₃N₄ at 1.6 Å", "on_the_relaxed_bare_face": "each element's outermost atom lies at a depth of 0.0 Å for N, 0.2 Å for Ga and 0.3 Å for Al", "note": "The lattice lengths are the unstrained crystal's, and the bare levels the strained film's.", "hse06_gap_eV": 3.73, "r2scan_rvv10_gap_without_spin_orbit_coupling_eV": 2.87, "spin_orbit_coupling_included": true, "bare_ionisation_energy_eV": 6.68, "bare_electron_affinity_eV": 2.95}, "fit": "1 cell of AlGa₃N₄(010) on 3 of CdCN₂(01-12), with [001] along [01-1-1], in 55.9 Å² and 180 atoms; the film is strained by +3.2% and −3.7% in the plane and +0.7% along its normal", "values": {"valence_offset_eV": 0.47, "conduction_offset_eV": 0.6, "work_of_separation_J_per_m2": 1.02, "shortest_distance_across_A": 1.92, "interface_dipole_eV": 1.45, "alignment": "staggered (type II), with the lower conduction edge in CdCN₂ and the higher valence edge in AlGa₃N₄"}, "standard_errors": {}, "definitions": {"valence_offset_eV": "The film's valence edge less the substrate's.", "conduction_offset_eV": "The film's conduction edge less the substrate's.", "work_of_separation_J_per_m2": "The energy to part the interface into two relaxed slabs, with the film still strained.", "shortest_distance_across_A": "The shortest distance between an atom of the substrate and one of the film.", "interface_dipole_eV": "How far joining raises the film's levels against the substrate's, from where a common vacuum level puts them."}, "search": ["the learned potential PET-MAD, with D3's dispersion, relaxed 32 placings, and has a work of separation of 0.95 J/m² for this one", "CdCN₂ ends, before relaxing and in one cell of its face, in N, CdC at 0.5 Å, N at 1.0 Å, N at 2.8 Å", "AlGa₃N₄ ends, before relaxing and in one cell of its face, in AlGa₃N₄, AlGa₃N₄ at 1.6 Å", "AlGa₃N₄'s indices are on its ordered cell's axes, and its (010) is the (11-20) face of its parent wurtzite"], "other_endings": [], "bonding": "shortest distance across 1.92 Å (Al–N, the film's atom first); contacts within 1.17 times their covalent radii and 0.7 Å of both atoms' shortest: Al–N 1.8 per nm² at 1.92 Å, Ga–N 3.6 per nm² at 2.08–2.15 Å, N–Cd 1.8 per nm² at 2.31 Å, Ga–Cd 3.6 per nm² at 2.79–2.84 Å", "structure": {"cell_A": [[0.0, 5.273, 0.0], [-10.599, 0.0, 0.0], [0.0, 0.0, 50.4]], "symbols": "N Cd C N N Cd C N N Cd C N N Cd C N N Cd C N N Cd C N N Cd C N N Cd C N N Cd C N N Cd C N N Cd C N N Cd C N N Cd C N N Cd C N N Cd C N N Cd C N N Cd C N N Cd C N N Cd C N N Cd C N N Cd C N Ga Ga Ga Al N N N N Ga Ga Ga Al N N N N Ga Ga Ga Al N N N N Ga Ga Ga Al N N N N Ga Ga Ga Al N N N N Ga Ga Ga Al N N N N Ga Ga Ga Al N N N N Ga Ga Ga Al N N N N Ga Ga Ga Al N N N N Ga Ga Ga Al N N N N Ga Ga Ga Al N N N N Ga Ga Ga Al N N N N", "substrate_atoms": 84, "positions_from_the_learned_potential_A": [[-5.3, 1.88, 6.65], [-7.06, 3.27, 7.05], [-5.3, 0.7, 6.96], [-5.3, 4.78, 7.3], [-3.53, 3.13, 9.4], [-5.3, 4.62, 9.74], [-7.07, 1.98, 9.81], [-7.06, 0.82, 10.22], [-5.3, 4.31, 12.1], [-7.07, 0.54, 12.57], [-5.3, 3.17, 12.57], [-5.3, 2.04, 13.05], [-3.53, 0.22, 14.92], [-5.3, 1.72, 15.4], [-7.07, 4.36, 15.4], [-7.07, 3.22, 15.87], [-5.3, 1.4, 17.74], [-7.07, 2.91, 18.22], [-5.3, 0.27, 18.22], [-5.3, 4.41, 18.69], [-3.55, 2.55, 20.61], [-5.32, 4.15, 21.09], [-7.06, 1.6, 21.15], [-7.07, 0.51, 21.71], [-5.37, 4.05, 23.45], [-7.12, 0.45, 23.99], [-4.99, 3.04, 24.04], [-4.6, 2.01, 24.59], [-1.76, 1.88, 6.65], [-3.53, 3.27, 7.05], [-1.76, 0.7, 6.96], [-1.76, 4.78, 7.3], [-0.0, 3.13, 9.4], [-1.77, 4.62, 9.74], [-3.53, 1.98, 9.81], [-3.53, 0.82, 10.22], [-1.77, 4.31, 12.1], [-3.53, 0.54, 12.57], [-1.77, 3.17, 12.57], [-1.77, 2.04, 13.05], [-0.0, 0.22, 14.92], [-1.77, 1.72, 15.4], [-3.53, 4.36, 15.4], [-3.53, 3.22, 15.87], [-1.77, 1.4, 17.74], [-3.53, 2.91, 18.22], [-1.77, 0.27, 18.22], [-1.77, 4.41, 18.69], [-10.59, 2.56, 20.57], [-1.77, 4.02, 20.94], [-3.51, 1.4, 21.02], [-3.49, 0.24, 21.45], [-1.66, 4.13, 24.37], [-3.45, 0.24, 23.78], [-1.69, 2.98, 23.86], [-1.71, 1.93, 23.28], [-8.83, 1.88, 6.65], [-10.6, 3.27, 7.05], [-8.83, 0.7, 6.96], [-8.83, 4.78, 7.3], [-7.07, 3.13, 9.4], [-8.83, 4.62, 9.74], [-0.0, 1.98, 9.81], [-10.6, 0.82, 10.22], [-8.83, 4.31, 12.1], [0.0, 0.54, 12.57], [-8.83, 3.17, 12.57], [-8.83, 2.04, 13.05], [-7.07, 0.22, 14.92], [-8.83, 1.72, 15.4], [0.0, 4.36, 15.4], [-10.6, 3.22, 15.87], [-8.83, 1.4, 17.74], [0.0, 2.91, 18.22], [-8.83, 0.27, 18.22], [-8.83, 4.41, 18.69], [-7.05, 2.7, 20.59], [-8.81, 4.13, 21.05], [-0.02, 1.4, 20.97], [-0.03, 0.24, 21.38], [-8.83, 3.96, 23.39], [-0.06, 0.28, 23.69], [-9.02, 2.9, 23.96], [-9.16, 1.79, 24.5], [-2.17, 2.21, 43.51], [-4.82, 3.63, 43.5], [-7.45, 2.19, 43.51], [-10.09, 3.62, 43.48], [-3.99, 1.99, 43.65], [-6.64, 3.84, 43.75], [-9.27, 2.03, 43.71], [-1.26, 3.8, 43.7], [-7.34, 4.68, 42.17], [-9.98, 1.15, 42.16], [-2.02, 4.66, 42.16], [-4.66, 1.14, 42.14], [-9.32, 4.61, 42.11], [-1.34, 1.17, 42.13], [-4.0, 4.68, 42.12], [-6.59, 1.17, 42.13], [-2.05, 2.02, 40.51], [-4.68, 3.79, 40.51], [-7.33, 2.02, 40.51], [-9.97, 3.79, 40.5], [-4.03, 1.97, 40.52], [-6.65, 3.82, 40.54], [-9.3, 2.03, 40.53], [-1.3, 3.81, 40.53], [-7.34, 4.65, 38.94], [-9.98, 1.16, 38.94], [-2.02, 4.64, 38.94], [-4.67, 1.16, 38.94], [-9.33, 4.61, 38.94], [-1.35, 1.17, 38.94], [-4.0, 4.68, 38.94], [-6.59, 1.16, 38.94], [-2.04, 2.02, 37.35], [-4.68, 3.8, 37.35], [-7.32, 2.0, 37.35], [-9.97, 3.8, 37.35], [-4.03, 1.98, 37.35], [-6.65, 3.8, 37.35], [-9.3, 2.04, 37.35], [-1.3, 3.79, 37.35], [-7.34, 4.65, 35.75], [-9.98, 1.16, 35.75], [-2.02, 4.64, 35.75], [-4.67, 1.16, 35.75], [-9.33, 4.61, 35.75], [-1.35, 1.17, 35.75], [-4.0, 4.68, 35.75], [-6.59, 1.16, 35.75], [-2.04, 2.02, 34.16], [-4.68, 3.8, 34.16], [-7.32, 2.0, 34.16], [-9.97, 3.8, 34.16], [-4.03, 1.98, 34.16], [-6.65, 3.8, 34.16], [-9.3, 2.04, 34.16], [-1.3, 3.79, 34.16], [-7.34, 4.65, 32.57], [-9.98, 1.16, 32.57], [-2.02, 4.64, 32.57], [-4.67, 1.16, 32.57], [-9.33, 4.61, 32.57], [-1.35, 1.17, 32.57], [-4.0, 4.68, 32.57], [-6.59, 1.16, 32.57], [-2.05, 2.02, 30.97], [-4.67, 3.8, 30.97], [-7.32, 2.0, 30.98], [-9.98, 3.79, 31.0], [-4.03, 1.98, 30.98], [-6.64, 3.79, 31.0], [-9.29, 2.04, 31.0], [-1.3, 3.8, 30.99], [-7.34, 4.64, 29.45], [-9.99, 1.16, 29.41], [-2.03, 4.65, 29.39], [-4.66, 1.17, 29.38], [-9.33, 4.61, 29.43], [-1.36, 1.18, 29.39], [-4.0, 4.69, 29.39], [-6.59, 1.14, 29.39], [-2.04, 2.01, 27.73], [-4.62, 3.85, 27.72], [-7.32, 1.98, 27.79], [-10.0, 3.8, 27.83], [-4.04, 2.02, 27.8], [-6.6, 3.74, 27.86], [-9.27, 2.08, 27.86], [-1.3, 3.78, 27.81], [-7.53, 4.72, 26.59], [-9.99, 1.17, 26.34], [-2.02, 4.73, 26.29], [-4.75, 1.15, 26.29], [-9.34, 4.65, 26.35], [-1.26, 1.18, 26.21], [-3.92, 4.8, 26.21], [-6.63, 1.03, 26.21]], "relaxed_positions_A": [[-5.3, 1.88, 6.65], [-7.06, 3.27, 7.05], [-5.3, 0.7, 6.96], [-5.3, 4.78, 7.3], [-3.53, 3.13, 9.4], [-5.3, 4.62, 9.74], [-7.07, 1.98, 9.81], [-7.06, 0.82, 10.22], [-5.3, 4.31, 12.1], [-7.07, 0.54, 12.57], [-5.3, 3.17, 12.57], [-5.3, 2.04, 13.05], [-3.53, 0.22, 14.92], [-5.3, 1.72, 15.4], [-7.07, 4.36, 15.4], [-7.07, 3.22, 15.87], [-5.3, 1.4, 17.74], [-7.07, 2.91, 18.22], [-5.3, 0.27, 18.22], [-5.3, 4.41, 18.69], [-3.55, 2.53, 20.57], [-5.33, 4.14, 21.09], [-7.06, 1.62, 21.14], [-7.06, 0.53, 21.7], [-5.37, 4.03, 23.41], [-7.12, 0.46, 24.0], [-4.99, 3.02, 24.0], [-4.59, 2.01, 24.57], [-1.76, 1.88, 6.65], [-3.53, 3.27, 7.05], [-1.76, 0.7, 6.96], [-1.76, 4.78, 7.3], [-0.0, 3.13, 9.4], [-1.77, 4.62, 9.74], [-3.53, 1.98, 9.81], [-3.53, 0.82, 10.22], [-1.77, 4.31, 12.1], [-3.53, 0.54, 12.57], [-1.77, 3.17, 12.57], [-1.77, 2.04, 13.05], [0.0, 0.22, 14.92], [-1.77, 1.72, 15.4], [-3.53, 4.36, 15.4], [-3.53, 3.22, 15.87], [-1.77, 1.4, 17.74], [-3.53, 2.91, 18.22], [-1.77, 0.27, 18.22], [-1.77, 4.41, 18.69], [-10.59, 2.55, 20.55], [-1.77, 3.99, 20.97], [-3.51, 1.38, 20.99], [-3.49, 0.22, 21.42], [-1.66, 4.09, 24.32], [-3.46, 0.2, 23.79], [-1.7, 2.94, 23.8], [-1.74, 1.89, 23.23], [-8.83, 1.88, 6.65], [-10.6, 3.27, 7.05], [-8.83, 0.7, 6.96], [-8.83, 4.78, 7.3], [-7.07, 3.13, 9.4], [-8.83, 4.62, 9.74], [-0.0, 1.98, 9.81], [-10.6, 0.82, 10.22], [-8.83, 4.31, 12.1], [0.0, 0.54, 12.57], [-8.83, 3.17, 12.57], [-8.83, 2.04, 13.05], [-7.07, 0.22, 14.92], [-8.83, 1.72, 15.4], [0.0, 4.36, 15.4], [-10.6, 3.22, 15.87], [-8.83, 1.4, 17.74], [0.0, 2.91, 18.22], [-8.83, 0.27, 18.22], [-8.83, 4.41, 18.69], [-7.06, 2.71, 20.57], [-8.81, 4.14, 21.06], [-0.02, 1.39, 20.94], [-0.04, 0.23, 21.36], [-8.83, 3.99, 23.37], [-0.07, 0.27, 23.72], [-9.02, 2.92, 23.92], [-9.16, 1.81, 24.46], [-2.16, 2.2, 43.5], [-4.82, 3.63, 43.49], [-7.45, 2.18, 43.5], [-10.09, 3.62, 43.47], [-3.98, 1.99, 43.64], [-6.63, 3.83, 43.74], [-9.27, 2.03, 43.7], [-1.26, 3.8, 43.69], [-7.34, 4.67, 42.16], [-9.97, 1.14, 42.15], [-2.01, 4.66, 42.15], [-4.66, 1.14, 42.13], [-9.32, 4.61, 42.1], [-1.34, 1.17, 42.12], [-3.99, 4.67, 42.11], [-6.59, 1.17, 42.12], [-2.04, 2.02, 40.5], [-4.68, 3.79, 40.5], [-7.32, 2.01, 40.5], [-9.97, 3.78, 40.49], [-4.03, 1.96, 40.51], [-6.65, 3.81, 40.53], [-9.3, 2.03, 40.52], [-1.3, 3.8, 40.52], [-7.34, 4.65, 38.93], [-9.98, 1.16, 38.93], [-2.02, 4.64, 38.93], [-4.66, 1.16, 38.93], [-9.32, 4.61, 38.93], [-1.35, 1.16, 38.93], [-4.0, 4.67, 38.93], [-6.59, 1.15, 38.93], [-2.04, 2.01, 37.34], [-4.68, 3.79, 37.34], [-7.32, 2.0, 37.34], [-9.96, 3.79, 37.34], [-4.02, 1.97, 37.34], [-6.65, 3.8, 37.34], [-9.3, 2.04, 37.34], [-1.29, 3.79, 37.34], [-7.34, 4.65, 35.74], [-9.98, 1.16, 35.74], [-2.02, 4.64, 35.74], [-4.66, 1.16, 35.74], [-9.32, 4.61, 35.74], [-1.35, 1.16, 35.74], [-4.0, 4.67, 35.74], [-6.59, 1.15, 35.74], [-2.04, 2.01, 34.15], [-4.68, 3.79, 34.15], [-7.32, 2.0, 34.15], [-9.96, 3.79, 34.15], [-4.02, 1.97, 34.15], [-6.65, 3.8, 34.15], [-9.3, 2.04, 34.15], [-1.29, 3.79, 34.15], [-7.34, 4.65, 32.56], [-9.98, 1.16, 32.56], [-2.02, 4.64, 32.56], [-4.66, 1.16, 32.56], [-9.32, 4.61, 32.56], [-1.35, 1.16, 32.56], [-4.0, 4.67, 32.56], [-6.59, 1.15, 32.56], [-2.04, 2.01, 30.96], [-4.67, 3.8, 30.96], [-7.31, 1.99, 30.97], [-9.97, 3.79, 30.99], [-4.03, 1.97, 30.97], [-6.63, 3.78, 30.99], [-9.29, 2.04, 30.98], [-1.3, 3.79, 30.97], [-7.34, 4.63, 29.44], [-9.99, 1.16, 29.4], [-2.02, 4.64, 29.38], [-4.65, 1.17, 29.37], [-9.33, 4.61, 29.41], [-1.35, 1.17, 29.37], [-3.99, 4.69, 29.37], [-6.59, 1.14, 29.37], [-2.03, 1.99, 27.71], [-4.62, 3.85, 27.7], [-7.33, 1.99, 27.78], [-10.0, 3.81, 27.82], [-4.04, 2.02, 27.78], [-6.59, 3.74, 27.84], [-9.27, 2.09, 27.84], [-1.3, 3.77, 27.79], [-7.54, 4.73, 26.58], [-10.0, 1.17, 26.33], [-2.03, 4.71, 26.27], [-4.76, 1.15, 26.28], [-9.34, 4.67, 26.32], [-1.27, 1.17, 26.17], [-3.92, 4.8, 26.18], [-6.63, 1.03, 26.18]], "largest_force_eV_per_A": 0.063}, "run_times": ["structure search with the learned potential PET-MAD and D3 (180 atoms): 364 s on 16 vCPUs (Intel Xeon).", "r²SCAN+rVV10 potentials and edges of a bulk crystal in our DFT code, 2 runs (4 to 8 atoms): 4 to 8 s each on 16 vCPUs (AMD EPYC, Intel Xeon).", "HSE06 band edges of a bulk crystal in our DFT code, 2 runs (4 to 8 atoms): 6 to 14 s each on 16 vCPUs (AMD EPYC, Intel Xeon).", "r²SCAN+rVV10 relaxation of a slab in our DFT code, 3 runs (84 to 180 atoms): 82 to 968 s each on 16 vCPUs (AMD EPYC).", "r²SCAN+rVV10 single point of a slab in our DFT code, 3 runs (84 to 180 atoms): 38 to 98 s each on 16 vCPUs (AMD EPYC)."]}